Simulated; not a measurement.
{"series": "Local modes of H_i–O_i in crystalline InGaZnO₄, with Ga and Zn ordered in rows, by charge", "what_changes": "the charge", "about": "These values are gathered from the members' own records, and the series may have further members that aren't given here. A pair of members is compared in the methods that have both. The methods disagree on it if two put it in opposite orders, each by more than any stated margin, and it's otherwise too close to tell if one is within that margin. Signs are counted likewise. A percentage is null where the mean size is within the margin. Agreement between methods doesn't show that they're right.", "quantities": [{"quantity": "the harmonic wavenumber of the highest local vibrational mode of the defect's light atoms and their neighbours, in cm⁻¹", "methods_and_checks": ["Plane-wave PAW DFT in VASP, by finite displacements, in cells of 64 to 224 sites. Each method relaxes the defect itself, on one fixed lattice. A mode counts as local only outside the host's phonon bands, so a defect with none may still vibrate faster than one whose mode lies in a gap between them. Another method's value is for the mode that is highest in r²SCAN, though it may not be that method's own highest. It's r²SCAN's value times their ratio, which may be from a smaller cell or fewer k-points. A small v is a vacancy. For modes of H, r²SCAN passed a check against 43 measured lines, mostly stretches, in Si, Ge, III–V and II–VI compounds and oxides. Taking the anharmonic fundamental where one is given, it was 3.3% off on average and 12% at worst, and its changes between defects in one host were 15% off, with the right sign in all 61 that were over 3%. Ten of those stretches have only a harmonic value, which was 5% too high on average. With the same anharmonic shifts, HSE06 was about 4% off (mostly too high), PBEsol 6% (mostly too low) and RPBE 3%."], "members": [{"member": "-1", "note": "In r²SCAN it lies 444% above the host's phonon bands. The light atom with the largest share is H (95%), which is nearest to O at 0.96 Å.", "r²SCAN": 3792.0, "HSE06": 3849.0, "PBEsol": 3592.0, "RPBE": 3699.0}, {"member": "+1", "note": "In r²SCAN it lies 372% above the host's phonon bands. The light atom with the largest share is H (94%), which is nearest to O at 0.99 Å.", "r²SCAN": 3289.0, "HSE06": 3391.0, "PBEsol": 2993.0, "RPBE": 3128.0}], "agreement": {"margin": 10.0, "all methods": {"on_each_member's_sign": {"agree": 2, "disagree": 0}, "on_each_pair's_order": {"agree": 1, "disagree": 0}}, "HSE06 against r²SCAN": {"on_each_member's_sign": {"agree": 2, "disagree": 0}, "on_each_pair's_order": {"agree": 1, "disagree": 0}, "mean_difference": 79.5, "mean_absolute_difference_as_percent_of_the_mean_size": 2.2, "mean_absolute_difference_in_changes_between_members_as_percent_of_their_mean_size": 8.9}, "PBEsol against r²SCAN": {"on_each_member's_sign": {"agree": 2, "disagree": 0}, "on_each_pair's_order": {"agree": 1, "disagree": 0}, "mean_difference": -248.0, "mean_absolute_difference_as_percent_of_the_mean_size": 7.0, "mean_absolute_difference_in_changes_between_members_as_percent_of_their_mean_size": 19.1}, "RPBE against r²SCAN": {"on_each_member's_sign": {"agree": 2, "disagree": 0}, "on_each_pair's_order": {"agree": 1, "disagree": 0}, "mean_difference": -127.0, "mean_absolute_difference_as_percent_of_the_mean_size": 3.6, "mean_absolute_difference_in_changes_between_members_as_percent_of_their_mean_size": 13.5}}}]}